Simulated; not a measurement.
{"property": "nucleation of a metal on a surface: a small cluster, flat against heaped", "metal": "W", "atoms": 6, "substrate": "monolayer 1T-HfS₂", "series": ["W clusters on monolayer 1T-HfS₂, by the number of atoms", "Clusters of 6 atoms on monolayer 1T-HfS₂, by the metal", "Clusters of 6 W atoms, by the substrate"], "slab": "It's one free-standing layer. Its cell has 48 atoms.", "method": "Plane-wave PAW DFT, with a dipole correction, a 2×2 k-mesh and 0.03 eV of Gaussian smearing, from which the energies are extrapolated to none. r²SCAN+rVV10 (cutoff 450 eV) chose the structures. PBEsol (420 eV) and rev-vdW-DF2 (420 eV) relaxed those again wherever they give a value, with no wider search. Each of these has its own lattice constant. HSE06+D3(BJ) (420 eV) gives single points on r²SCAN+rVV10's structures. In the DFT code each final energy had a search for lower electronic states with collinear spins, which doesn't try every magnetic order. There is no spin–orbit, zero-point or thermal term, and no vibrations were calculated. The free atom is in each method's lowest state, which needn't be the real atom's.", "search": "The learned potentials PET-MAD-S v1.6.0 and PET-OMat-S v1.0.0 (with D3) and a third one relaxed 490 random, grown and altered starts, and any that split or came within 4.3 Å of its periodic image was dropped. r²SCAN+rVV10 at 450 eV on a 1×1 k-mesh shifted off Γ began to relax 26 of their low structures, and went on with 7, of which 4 had the full settings. A potential also chose some of the relaxations' steps, but every structure here ends on DFT's own forces (at most 0.06 eV/Å, or 0.08 in the other relaxed methods).", "definitions": "A cluster is heaped if an atom sits on top of others, or stands over 1.2 Å above one and clearly further from the slab, so an upright one counts. Any other is called flat, and can be tilted, puckered or even three-dimensional. Either may be a saddle. One under which a bond of the slab has parted counts apart, as reacted. Reactions, alloying and defects weren't searched for. But for their difference, the energies are of the lower of flat and heaped, and a positive binding is a gain.", "known_errors": "This method missed our own marks against measurements. In r²SCAN+rVV10, dimers' binding on metals had a median error of 47% (0.09 eV; always guessing the measured median gives 34%), too strong in 6 of 14, with the right sign in 10 of 11 changes over 0.1 eV. Lone atoms' binding, nearly all on metals, had a median error of 26% (0.53 eV; always guessing the measured median gives 15%), too strong in 21 of 26, with the right sign in 48 of 62 changes over 0.1 eV. Whether the flat cluster of six is the lower gave the observed wetting in 50 of 59 pairs, and wrongly said 'wets' in 9 and 'does not wet' in 0, while guessing that metals alone are wetted gets 50. No nitride, silica or passivated face was among these. A search of twice the effort from another seed, on 25 random pairs of this sort, ended over 0.1 eV lower for 8 of 129 structures and as much higher for 1 (by at most 1.2 eV, or 11% of that one's binding against free atoms). It found 6 forms that the first hadn't, and missed 3. With a denser mesh (and a metal one layer thicker) or a wider sheet, the binding per atom of 12 clusters of four against free atoms moved by at most 0.09 eV (2%). Heaped less flat moved by at most 0.11 eV (10% of its mean size), but for one case whose new search missed the lowest heap, by 2.0 eV.", "doubts": ["Some of these results are doubtful; see the notes after them."], "note": "Its flat form's atoms differ in height by 1.5 Å, so that form isn't a level layer.", "energies_eV": {"heaped less flat, for the whole cluster (positive if flat is lower)": {"r²SCAN+rVV10": -2.91, "PBEsol": -2.93, "rev-vdW-DF2": -2.86, "HSE06+D3(BJ)": -2.73}, "binding per atom, against lone adatoms": {"r²SCAN+rVV10": 0.99, "PBEsol": 0.8, "rev-vdW-DF2": 0.93, "HSE06+D3(BJ)": 0.83}, "binding of the last atom, against a lone adatom": {"r²SCAN+rVV10": 2.17, "PBEsol": 1.84, "rev-vdW-DF2": 2.04}, "energy per atom over the bulk metal": {"r²SCAN+rVV10": 3.02, "PBEsol": 2.67, "rev-vdW-DF2": 2.7}, "binding per atom, against free atoms": {"r²SCAN+rVV10": 5.33, "PBEsol": 6.47, "rev-vdW-DF2": 6.03, "HSE06+D3(BJ)": 5.31}, "binding against two clusters, of 4 and 2 atoms": {"r²SCAN+rVV10": 4.44, "PBEsol": 3.74, "rev-vdW-DF2": 4.01, "HSE06+D3(BJ)": 4.28}, "binding against two clusters, of 3 and 3 atoms": {"r²SCAN+rVV10": 4.46, "PBEsol": 4.07, "rev-vdW-DF2": 4.02}}, "agreement_on_the_sign": {"heaped less flat, for the whole cluster (positive if flat is lower)": "all 4 methods agree", "binding per atom, against lone adatoms": "all 4 methods agree"}, "reacted_over_the_lowest_intact_in_r²SCAN+rVV10_eV": -1.66, "structures_in_r²SCAN+rVV10": {"surface_cell_ang": [[14.53, 0.0], [7.27, 12.59]], "flat": {"shape": "three-dimensional", "raised_atoms": 0, "distances_between_neighbours_ang": [2.26, 2.3, 2.59, 2.59, 2.68, 2.72, 2.73, 2.76, 2.94], "each_atom's_nearest_in_the_slab_ang": ["S 2.43", "S 2.36", "S 2.57", "S 2.40, S 2.52", "S 2.32, S 2.36, S 2.44", "S 2.35, S 2.36, S 2.40"], "heights_over_the_clean_slab's_highest_atom_but_H_ang": [2.31, 2.13, 2.25, 1.47, 0.77, 0.86], "largest_move_of_a_slab_atom_but_H_ang": 0.42, "bader_charge_e": 2.21, "atoms'_Hirshfeld_moments_muB": [-0.5, -0.7, 1.0, 0.4, 0.2, -0.2], "moment_of_the_cell_muB": 0.0, "highest_filled_and_lowest_empty_level_on_the_mesh_from_the_vacuum_eV": [-4.54, -4.29], "binding_within_the_cluster_lifted_off_and_frozen_eV": 18.35, "binding_of_that_frozen_cluster_to_the_slab_eV": 10.71, "distance_to_its_periodic_image_ang": 7.8, "atoms_from_its_middle_ang": ["W 0.32 1.91 0.68", "W 1.11 -0.55 0.50", "W -1.41 0.47 0.62", "W -0.53 -2.03 -0.16", "W -1.45 3.01 -0.86", "W 1.96 -2.82 -0.77"], "nearest_slab_atoms_ang": ["S 0.55 2.22 -1.73", "S 2.33 -0.62 -1.52", "S -3.56 2.25 -1.59", "S 0.10 -4.16 -1.34", "S -1.88 -0.70 -1.62", "S 3.95 -3.99 -1.43", "S -1.61 5.38 -1.43", "Hf -1.58 1.44 -3.14", "Hf 0.30 -1.88 -2.85", "Hf 0.14 4.36 -3.01", "Hf 2.06 -4.98 -2.92", "Hf 3.87 -1.95 -3.13", "Hf -3.38 4.37 -3.03"]}, "heaped": {"shape": "three-dimensional", "raised_atoms": 3, "distances_between_neighbours_ang": [2.38, 2.45, 2.45, 2.48, 2.48, 2.59, 2.59, 2.61, 2.61, 2.65, 2.92, 2.92], "each_atom's_nearest_in_the_slab_ang": ["S 3.70", "S 3.70", "S 2.28, S 2.42, S 2.42", "S 2.31, S 2.51, S 2.58", "S 2.31, S 2.51, S 2.58", "S 3.95"], "heights_over_the_clean_slab's_highest_atom_but_H_ang": [2.95, 2.95, 0.82, 1.0, 1.0, 3.06], "largest_move_of_a_slab_atom_but_H_ang": 0.67, "bader_charge_e": 2.29, "atoms'_Hirshfeld_moments_muB": [0.0, 0.0, 0.0, 0.0, 0.0, 0.0], "moment_of_the_cell_muB": 0.0, "highest_filled_and_lowest_empty_level_on_the_mesh_from_the_vacuum_eV": [-4.05, -3.7], "binding_within_the_cluster_lifted_off_and_frozen_eV": 23.2, "binding_of_that_frozen_cluster_to_the_slab_eV": 8.77, "distance_to_its_periodic_image_ang": 11.6, "atoms_from_its_middle_ang": ["W 1.28 -0.63 0.99", "W 0.09 1.43 0.99", "W 1.43 0.83 -1.15", "W -0.15 -1.62 -0.96", "W -1.48 0.68 -0.96", "W -1.17 -0.68 1.10"], "nearest_slab_atoms_ang": ["S -0.06 -0.04 -2.64", "S 3.49 -0.16 -1.95", "S 1.61 3.10 -1.95", "S -3.68 -0.06 -1.93", "S -1.89 -3.15 -1.93", "S 1.72 -3.09 -1.97", "S -1.82 3.03 -1.97", "Hf 3.52 2.03 -3.27", "Hf 1.76 -1.11 -3.75", "Hf -0.08 2.08 -3.75", "Hf -1.92 -1.11 -3.67"]}, "reacted": {"shape": "three-dimensional", "distances_between_neighbours_ang": [2.42, 2.42, 2.44, 2.58, 2.58, 2.6, 2.61, 2.63, 2.64, 2.8, 2.82, 2.82], "each_atom's_nearest_in_the_slab_ang": ["S 2.51", "S 2.46, S 2.47, S 2.48", "S 2.41", "S 2.46, S 2.47, S 2.48", "S 2.47, S 2.47, S 2.58, S 2.62", "S 2.41"], "heights_over_the_clean_slab's_highest_atom_but_H_ang": [2.59, 0.45, 2.38, 0.44, 0.15, 2.38], "slab_bonds_parted": {"Hf–S": 3}, "largest_move_of_a_slab_atom_but_H_ang": 1.07, "bader_charge_e": 1.89, "atoms'_Hirshfeld_moments_muB": [0.0, 0.0, 0.0, 0.0, 0.0, 0.0], "moment_of_the_cell_muB": 0.0, "highest_filled_and_lowest_empty_level_on_the_mesh_from_the_vacuum_eV": [-4.41, -4.07], "distance_to_its_periodic_image_ang": 11.7, "atoms_from_its_middle_ang": ["W 0.00 -1.27 1.19", "W -1.40 -0.92 -0.95", "W 1.22 0.81 0.98", "W 1.40 -0.93 -0.95", "W 0.00 1.50 -1.25", "W -1.22 0.81 0.98"], "nearest_slab_atoms_ang": ["S -2.45 1.31 -1.03", "S 2.45 1.31 -1.03", "S 0.00 -2.93 -0.69", "S 3.58 -2.06 -1.30", "S -3.58 -2.06 -1.30", "S 0.00 4.08 -1.28", "S 0.00 1.95 -3.83", "Hf 0.00 -0.48 -3.48", "Hf 1.83 -3.16 -2.82", "Hf -1.83 -3.17 -2.82", "Hf 1.95 3.27 -2.80", "Hf 3.52 -0.08 -2.99", "Hf -3.52 -0.08 -2.99", "Hf -1.95 3.27 -2.80"]}}, "states_in_HSE06+D3(BJ)": {"flat": {"moment_of_the_cell_muB": 0.0, "highest_filled_and_lowest_empty_level_on_the_mesh_from_the_vacuum_eV": [-4.6, -4.06]}, "heaped": {"moment_of_the_cell_muB": 0.0, "highest_filled_and_lowest_empty_level_on_the_mesh_from_the_vacuum_eV": [-4.12, -3.51]}, "clean slab": {"band_edges_from_the_vacuum_on_a_3x3_mesh_through_Gamma_eV": [-7.02, -4.89]}, "D3's_part_of_heaped_less_flat_which_can_jump_with_coordination_eV": 0.38}, "lone_adatom": {"binding_against_the_free_atom_eV": {"r²SCAN+rVV10": 4.34, "PBEsol": 5.68, "rev-vdW-DF2": 5.11, "HSE06+D3(BJ)": 4.48}, "in_r²SCAN+rVV10": {"each_atom's_nearest_in_the_slab_ang": ["S 2.31, S 2.31, S 2.31"], "heights_over_the_clean_slab's_highest_atom_but_H_ang": [0.68], "largest_move_of_a_slab_atom_but_H_ang": 0.19, "bader_charge_e": 0.7, "atoms'_Hirshfeld_moments_muB": [0.0], "moment_of_the_cell_muB": 0.0, "highest_filled_and_lowest_empty_level_on_the_mesh_from_the_vacuum_eV": [-5.71, -4.64]}}, "free_atom's_unpaired_electrons": {"r²SCAN+rVV10": 6.0, "PBEsol": 6.0, "rev-vdW-DF2": 6.0, "HSE06+D3(BJ)": 6.0}, "bulk_metal_cohesive_energy_eV": {"r²SCAN+rVV10": 8.35, "PBEsol": 9.14, "rev-vdW-DF2": 8.73}, "clean_slab_in_r²SCAN+rVV10": {"band_edges_from_the_vacuum_on_a_3x3_mesh_through_Gamma_eV": [-6.71, -5.08]}, "other_runs": "Those of the lone adatom, the clean slab and the other references are in this pair's record of two atoms, and each smaller cluster's in its own.", "notes_on_the_results": {"doubts": ["With 2, 3, 4, 5 and 6 W a reacted structure lies lower in r²SCAN+rVV10, so the intact ones that the energies use are only metastable."]}, "run_times": ["relaxations with a learned potential, and not DFT, 5 runs (54 atoms): 1 to 26 s each on one shared H100.", "search for a cluster's structures on the learned potential PET-MAD-S v1.6.0 (54 atoms): 275 s on 8 vCPUs (Intel Xeon).", "search for a cluster's structures on the learned potential PET-OMat-S v1.0.0 (54 atoms): 305 s on 8 vCPUs (AMD EPYC).", "r²SCAN+rVV10 points of a first look at a cluster, in the DFT code, 13 runs (54 atoms): 316 to 913 s each on 8 vCPUs (AMD EPYC, AMD EPYC 9755, Intel Xeon).", "r²SCAN+rVV10 points of a first look at a cluster (first steps chosen on PET-MAD-S v1.6.0, corrected to them), in the DFT code, 9 runs (54 atoms): 299 to 1,219 s each on 8 vCPUs (AMD EPYC, AMD EPYC 9755, Intel Xeon).", "r²SCAN+rVV10 points of a first look at a cluster (first steps chosen on PET-OMat-S v1.0.0, corrected to them), in the DFT code, 4 runs (54 atoms): 350 to 1,257 s each on 8 vCPUs (AMD EPYC, AMD EPYC 9755, Intel Xeon).", "r²SCAN+rVV10 points that relax a cluster (first steps chosen on PET-OMat-S v1.0.0, corrected to them), in the DFT code (54 atoms): 394 s on 8 vCPUs (Intel Xeon).", "r²SCAN+rVV10 points that relax a cluster (first steps chosen on PET-MAD-S v1.6.0, corrected to them), in the DFT code, 3 runs (54 atoms): 685 to 966 s each on 8 vCPUs (Intel Xeon).", "r²SCAN+rVV10 points that relax a cluster, in the DFT code, 3 runs (54 atoms): 47 to 370 s each on 8 vCPUs (AMD EPYC, Intel Xeon).", "r²SCAN+rVV10 points that relax a cluster, with the search for lower states (first steps chosen on PET-OMat-S v1.0.0, corrected to them), in the DFT code (54 atoms): 337 s on 16 vCPUs (AMD EPYC).", "r²SCAN+rVV10 points that relax a cluster, with the search for lower states (first steps chosen on PET-MAD-S v1.6.0, corrected to them), in the DFT code (54 atoms): 2,253 s on 16 vCPUs (Intel Xeon).", "r²SCAN+rVV10 points that relax a cluster, with the search for lower states, in the DFT code, 2 runs (54 atoms): 315 to 565 s each on 16 vCPUs (AMD EPYC, Intel Xeon).", "PBEsol points that relax a cluster, with the search for lower states (first steps chosen on PET-MAD-S v1.6.0, corrected to them), in the DFT code (54 atoms): 397 s on 16 vCPUs (AMD EPYC).", "rev-vdW-DF2 points that relax a cluster, with the search for lower states (first steps chosen on PET-MAD-S v1.6.0, corrected to them), in the DFT code (54 atoms): 348 s on 16 vCPUs (AMD EPYC).", "HSE06+D3(BJ) single point of a cluster on its slab, with the search for lower states, in the DFT code, 2 runs (54 atoms): 1,568 to 3,173 s each on 32 vCPUs (AMD EPYC, Intel Xeon).", "r²SCAN+rVV10 single points of a cluster lifted off its slab, with the search for lower states, in the DFT code, 2 runs (6 atoms): 780 to 977 s each on 8 vCPUs (Intel Xeon).", "PBEsol points that relax a cluster, with the search for lower states, in the DFT code (54 atoms): 296 s on 16 vCPUs (AMD EPYC 9755).", "rev-vdW-DF2 points that relax a cluster, with the search for lower states, in the DFT code (54 atoms): 147 s on 16 vCPUs (AMD EPYC)."]}